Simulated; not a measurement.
{"formula": "Sr2Sn3O8", "space_group": "C2/m", "property": "elastic stiffness", "method": {"name": "r²SCAN, from the stresses under strains of about 1% with the atoms relaxed, at 0 K", "program": "dft", "known_error": "In our tests of r²SCAN on semiconductors and insulators without moments, the bulk modulus was typically 6% from the measured one (167 crystals), and the shear modulus 4%, mostly too high (57)."}, "notes": ["The constants are the independent ones, in Voigt's notation, with x along a and y in the plane of a and b.", "The first three moduli are a polycrystal's, as Hill's means of Reuss's and Voigt's bounds, and they give the sound speeds and the Debye temperature. The hydrostatic bulk modulus is a single crystal's, in the limit of zero pressure. The minimum conductivity is Cahill's estimate of what vibrations alone would carry in the same solid fully disordered, at high temperature, and isn't the crystal's.", "An elastically stable crystal can still have unstable vibrations.", "The values leave out spin–orbit coupling.", "The remaining notes are on the crystal's structure and ground state.", "The gap in r²SCAN is typically 20 to 30% too narrow, by our tests."], "structure": {"cell": {"a": 11.925, "b": 6.432, "c": 5.405, "beta": 110.43}, "sites": [["Sr", "4i", 0.2804, 0, 0.8384], ["Sn", "2a", 0, 0, 0], ["Sn", "4h", 0, 0.2609, 0.5], ["O", "4i", 0.0965, 0, 0.4083], ["O", "4i", 0.3932, 0, 0.5375], ["O", "8j", 0.1012, 0.2183, 0.8915]], "relaxed_in": "r²SCAN", "starting_structure": "a guess, made by putting other elements into a structure that a learned potential had relaxed, and scaling its cell"}, "values": {"bulk_modulus_GPa": 114, "shear_modulus_GPa": 46.3, "young_modulus_GPa": 122, "poisson_ratio": 0.32, "elastically_stable": true, "elastic_constants_GPa": {"C11": 160, "C12": 60.4, "C13": 78.9, "C22": 211, "C23": 104, "C33": 193, "C44": 57.2, "C55": 57.1, "C66": 25.2, "C15": -2.9, "C25": -4.1, "C35": -18.5, "C46": -2.7}, "density_g_per_cm3": 5.64, "hydrostatic_bulk_modulus_GPa": 112, "bulk_modulus_bounds_GPa": [112, 117], "shear_modulus_bounds_GPa": [43.4, 49.3], "universal_anisotropy_index": 0.73, "bulk_over_shear_modulus": 2.47, "young_moduli_along_x_y_z_GPa": [125, 152, 121], "linear_compressibilities_along_x_y_z_per_TPa": [4.24, 2.44, 2.24], "longitudinal_sound_speed_km_per_s": 5.59, "transverse_sound_speed_km_per_s": 2.87, "mean_sound_speed_km_per_s": 3.21, "debye_temperature_K": 388, "minimum_lattice_thermal_conductivity_W_per_m_K": 1.0}, "ground_state": {"method": "r²SCAN", "program": "dft", "energy_above_hull_meV_per_atom": 20, "magnetic_order": "none"}, "run_times": {"this_property": ["r²SCAN relaxation in a fixed cell for the elastic constants, 9 runs (13 atoms, 120 k-points): from 7 s (1 step) to 30 s (5 steps) on 16 vCPUs, summing to 2.3 min."]}}